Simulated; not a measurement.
{"material": "R-3m PdCoO₂(01-12) on F-43m NbRuSb(110)", "family": "metals on semiconductors and insulators", "design": {"substrate": "NbRuSb", "film": "PdCoO2", "fit": 1}, "method": "One abrupt interface between two stoichiometric slabs in vacuum, at 0 K, with the film strained to the substrate. Each crystal was relaxed beforehand in r²SCAN+rVV10 in VASP. The learned potential PET-MAD ranked its faces and endings, and with D3 chose the arrangement, and but for a ferromagnet set the film's thinning and inner displacements and each slab's far face, which DFT holds as they are. r²SCAN+rVV10 in our DFT code (PAW, 480 eV, dipole correction) relaxed up to 6 Å on each side of the interface, and the same atoms of each slab alone, for up to three pairs of endings. The values are those of the pair with the highest work of separation less what its two cuts cost in the potential. Band edges are those of the unstrained bulk crystals in HSE06, plus any spin–orbit shift from r²SCAN in VASP, lined up by the atoms' potentials in each slab's middle, and followed to the interface along any field there.", "check_against_measurements": {"summary": "The barriers were compared with published measurements on 249 pairs, whatever face was measured and with a pair's two barriers related by its measured gap, and were 0.45 eV off for electrons and 0.53 for holes (root mean square), with the largest misses on wide gaps. Their differences between two substrates under one metal beat predicting none, though for electrons only narrowly without the gaps of over 5 eV, but those between two metals on one substrate didn't: they were 0.44 eV off against 0.38, though 70% of those measured at 0.2 eV or more had the right sign. The works were compared with those of 62 pairs, mostly from liquid drops on ceramics or glass and then raised by 28% (the median by which the solid metals' calculated surface energies exceed their liquids' measured surface tensions), and were 0.76 J/m² too high on average, most of all on nitrides, SiC and diamond, and their differences were worse than predicting none (1.04 against 0.54 J/m²). The dipole is unchecked. Where two metals' barriers were calculated to differ by 0.65 eV or more, the measured difference was typically a third of that, so a ranking of metals is the calculation's, and may not hold in real contacts. The 25 electron barriers that were calculated at 0.6 eV or less, with 1.5 eV or more for holes, were 0.5 eV too low on average. About a fifth of the library was added after this comparison: most of its magnets, ordered alloys and semimetals, every crystal of over 24 atoms, and those with Pr, Nd or a noble gas. Eleven electron barriers with those metals, seven of them Cr's, were then 0.77 eV off, or 0.43 without Cr on BN, which was 2.2 eV too low. Three more were stopped unfinished.", "properties": {"electron barrier": {"bar": "missed, with an error in a change of substrate of 0.63 eV, against a bar of 0.40 and 1.31 for predicting no change", "least_change_taken_as_resolved": "0.65 eV"}, "hole barrier": {"bar": "missed, with an error in a change of substrate of 0.80 eV, against a bar of 0.40 and 1.71 for predicting no change", "least_change_taken_as_resolved": "0.8 eV"}}, "failed": {"a barrier's change between two metals on one substrate": "an error of 0.44 eV, against a bar of 0.40 and 0.38 for predicting no change", "work of separation": "an error in a change of 1.04 J/m², against a bar of 0.45 and 0.54 for predicting no change"}}, "warnings": ["Nothing tests whether the two crystals would react, or whether this interface could be grown. Other faces, endings or oxygen contents can give very different values."], "caution": "Some of these results are doubtful; see the notes after them.", "substrate": {"formula": "NbRuSb", "space_group": "F-43m", "lattice_lengths_A": [6.15, 6.15, 6.15], "face": "(110)", "cells_in_the_ending": 1, "outer_planes_before_relaxing": "NbRuSb, NbRuSb at 2.2 Å", "hse06_gap_eV": 0.99, "spin_orbit_coupling_included": true, "bare_ionisation_energy_eV": 4.67, "bare_electron_affinity_eV": 3.68}, "film": {"formula": "PdCoO2", "space_group": "R-3m", "lattice_lengths_A": [2.817, 2.817, 17.74], "face": "(01-12)", "cells_in_the_ending": 1, "outer_planes_before_relaxing": "O, PdCo at 0.5 Å, O at 1.1 Å, O at 2.4 Å", "bare_work_function_eV": 5.02}, "fit": "3 cells of PdCoO₂(01-12) on 2 of NbRuSb(110), with [01-1-1] along [001], in 53.5 Å² and 126 atoms; the film is strained by +2.9% and +0.3% in the plane and −1.2% along its normal", "values": {"electron_barrier_eV": 0.55, "hole_barrier_eV": 0.44, "work_of_separation_J_per_m2": 2.85, "shortest_distance_across_A": 1.98, "interface_dipole_eV": 0.79}, "standard_errors": {}, "definitions": {"electron_barrier_eV": "The substrate's conduction edge less the Fermi level.", "hole_barrier_eV": "The Fermi level less the substrate's valence edge.", "work_of_separation_J_per_m2": "The energy to part the interface into two relaxed slabs, with the film still strained.", "shortest_distance_across_A": "The shortest distance between an atom of the substrate and one of the film.", "interface_dipole_eV": "How far joining raises the film's levels against the substrate's, from where a common vacuum level puts them."}, "search": ["the learned potential PET-MAD, with D3's dispersion, relaxed 32 placings, and has a work of separation of 3.05 J/m² for this one", "NbRuSb ends, before relaxing and in one cell of its face, in NbRuSb, NbRuSb at 2.2 Å", "PdCoO₂ ends, before relaxing and in one cell of its face, in O, PdCo at 0.5 Å, O at 1.1 Å, O at 2.4 Å"], "other_endings": [], "bonding": "shortest distance across 1.98 Å (O–Nb, the film's atom first); contacts within 1.17 times their covalent radii and 0.7 Å of both atoms' shortest: O–Nb 5.6 per nm² at 1.98–2.16 Å, Co–Nb 1.9 per nm² at 2.62 Å, Pd–Ru 5.6 per nm² at 2.63–3.09 Å, Co–Sb 3.7 per nm² at 2.65–2.74 Å, Pd–Sb 3.7 per nm² at 3.02–3.14 Å", "structure": {"cell_A": [[0.0, 6.15, 0.0], [-8.697, 0.0, 0.0], [0.0, 0.0, 48.0]], "symbols": "Nb Ru Sb Nb Ru Sb Nb Ru Sb Nb Ru Sb Nb Ru Sb Nb Ru Sb Nb Ru Sb Nb Ru Sb Nb Ru Sb Nb Ru Sb Nb Ru Sb Nb Ru Sb Nb Ru Sb Nb Ru Sb Nb Ru Sb Nb Ru Sb Nb Ru Sb Nb Ru Sb Nb Ru Sb Nb Ru Sb Nb Ru Sb Nb Ru Sb O Co Pd O O Co Pd O O Co Pd O O Co Pd O O Co Pd O O Co Pd O O Co Pd O O Co Pd O O Co Pd O O Co Pd O O Co Pd O O Co Pd O O Co Pd O O Co Pd O O Co Pd O", "substrate_atoms": 66, "positions_from_the_learned_potential_A": [[-0.0, 0.06, 7.32], [-2.17, 1.54, 7.34], [-4.35, 3.19, 7.03], [-2.17, 3.06, 9.29], [-8.7, 4.67, 9.35], [-2.17, 6.14, 9.42], [-4.35, 0.01, 11.55], [-2.18, 1.54, 11.55], [-0.0, 3.08, 11.51], [-2.17, 3.07, 13.7], [-4.35, 4.61, 13.7], [-2.17, 0.0, 13.7], [-4.35, 0.0, 15.87], [-2.17, 1.54, 15.87], [-4.35, 3.07, 15.87], [-2.17, 3.07, 18.05], [-4.35, 4.61, 18.05], [-2.17, 0.0, 18.05], [-4.35, 0.0, 20.22], [-2.17, 1.54, 20.22], [-4.35, 3.07, 20.22], [-2.17, 3.07, 22.4], [-4.35, 4.61, 22.4], [-2.17, 0.0, 22.4], [-4.34, 0.01, 24.56], [-2.19, 1.53, 24.56], [-4.34, 3.09, 24.59], [-2.15, 3.09, 26.78], [-4.35, 4.63, 26.81], [-2.21, 0.03, 26.76], [-4.45, 6.02, 29.02], [-2.07, 1.65, 28.81], [-4.37, 2.99, 28.92], [-4.35, 0.06, 7.32], [-6.52, 1.54, 7.34], [-0.0, 3.19, 7.03], [-6.52, 3.06, 9.29], [-4.35, 4.67, 9.35], [-6.52, 6.14, 9.42], [-8.7, 0.01, 11.55], [-6.52, 1.54, 11.55], [-4.35, 3.08, 11.51], [-6.52, 3.07, 13.7], [0.0, 4.61, 13.7], [-6.52, 0.0, 13.7], [0.0, 0.0, 15.87], [-6.52, 1.54, 15.87], [0.0, 3.07, 15.87], [-6.52, 3.07, 18.05], [0.0, 4.61, 18.05], [-6.52, 0.0, 18.05], [0.0, 0.0, 20.22], [-6.52, 1.54, 20.22], [0.0, 3.07, 20.22], [-6.52, 3.07, 22.4], [0.0, 4.61, 22.4], [-6.52, 0.0, 22.4], [-0.01, 0.01, 24.55], [-6.51, 1.54, 24.53], [-0.01, 3.07, 24.56], [-6.53, 3.06, 26.71], [-0.02, 4.66, 26.7], [-6.51, 6.12, 26.66], [-0.02, 0.16, 28.78], [-6.56, 1.54, 28.68], [-8.58, 3.21, 28.9], [-6.04, 0.75, 40.97], [-4.59, 1.79, 40.46], [-6.04, 5.01, 40.42], [-6.04, 3.01, 40.05], [-4.59, 1.44, 38.66], [-6.04, 2.58, 38.19], [-4.59, 5.65, 38.15], [-4.59, 3.71, 37.68], [-6.04, 2.1, 36.35], [-4.59, 3.23, 35.85], [-6.04, 0.16, 35.85], [-6.04, 4.37, 35.34], [-4.59, 2.76, 34.03], [-6.05, 3.89, 33.5], [-4.59, 0.8, 33.56], [-4.6, 5.02, 33.01], [-6.07, 3.39, 31.67], [-4.59, 4.44, 31.12], [-6.04, 1.39, 31.25], [-5.95, 5.59, 30.49], [-0.24, 0.75, 40.97], [-7.49, 1.79, 40.46], [-0.24, 5.01, 40.42], [-0.24, 3.01, 40.05], [-7.49, 1.44, 38.66], [-0.24, 2.58, 38.19], [-7.49, 5.65, 38.15], [-7.49, 3.71, 37.68], [-0.24, 2.1, 36.35], [-7.49, 3.23, 35.85], [-0.24, 0.16, 35.85], [-0.24, 4.37, 35.35], [-7.5, 2.77, 34.03], [-0.24, 3.92, 33.53], [-7.49, 0.82, 33.54], [-7.47, 5.04, 32.99], [-0.24, 3.46, 31.73], [-7.51, 4.51, 31.09], [-0.27, 1.48, 31.27], [-0.26, 5.68, 30.64], [-3.14, 0.75, 40.97], [-1.69, 1.79, 40.46], [-3.14, 5.01, 40.42], [-3.14, 3.01, 40.05], [-1.69, 1.44, 38.66], [-3.14, 2.58, 38.19], [-1.69, 5.65, 38.15], [-1.69, 3.71, 37.68], [-3.14, 2.1, 36.35], [-1.69, 3.23, 35.85], [-3.14, 0.16, 35.85], [-3.14, 4.37, 35.35], [-1.69, 2.77, 34.03], [-3.15, 3.9, 33.52], [-1.7, 0.82, 33.56], [-1.71, 5.04, 33.02], [-3.12, 3.39, 31.71], [-1.7, 4.52, 31.17], [-3.15, 1.41, 31.26], [-3.18, 5.61, 30.58]], "relaxed_positions_A": [[0.0, 0.06, 7.32], [-2.17, 1.54, 7.34], [-4.35, 3.19, 7.03], [-2.17, 3.06, 9.29], [-8.7, 4.67, 9.35], [-2.17, 6.14, 9.42], [-4.35, 0.01, 11.55], [-2.18, 1.54, 11.55], [0.0, 3.08, 11.51], [-2.17, 3.07, 13.7], [-4.35, 4.61, 13.7], [-2.17, 0.0, 13.7], [-4.35, 0.0, 15.87], [-2.17, 1.54, 15.87], [-4.35, 3.07, 15.87], [-2.17, 3.07, 18.05], [-4.35, 4.61, 18.05], [-2.17, 0.0, 18.05], [-4.35, 0.0, 20.22], [-2.17, 1.54, 20.22], [-4.35, 3.07, 20.22], [-2.17, 3.07, 22.4], [-4.35, 4.61, 22.4], [-2.17, 0.0, 22.4], [-4.34, 0.01, 24.57], [-2.19, 1.54, 24.57], [-4.34, 3.1, 24.59], [-2.15, 3.07, 26.8], [-4.35, 4.62, 26.81], [-2.2, 0.02, 26.75], [-4.42, 5.99, 29.04], [-2.08, 1.61, 28.85], [-4.38, 3.0, 28.93], [-4.35, 0.06, 7.32], [-6.52, 1.54, 7.34], [-0.0, 3.19, 7.03], [-6.52, 3.06, 9.29], [-4.35, 4.67, 9.35], [-6.52, 6.14, 9.42], [-8.7, 0.01, 11.55], [-6.52, 1.54, 11.55], [-4.35, 3.08, 11.51], [-6.52, 3.07, 13.7], [0.0, 4.61, 13.7], [-6.52, 0.0, 13.7], [0.0, 0.0, 15.87], [-6.52, 1.54, 15.87], [0.0, 3.07, 15.87], [-6.52, 3.07, 18.05], [0.0, 4.61, 18.05], [-6.52, 0.0, 18.05], [0.0, 0.0, 20.22], [-6.52, 1.54, 20.22], [0.0, 3.07, 20.22], [-6.52, 3.07, 22.4], [0.0, 4.61, 22.4], [-6.52, 0.0, 22.4], [-0.02, 0.0, 24.56], [-6.51, 1.54, 24.55], [-0.0, 3.07, 24.56], [-6.53, 3.03, 26.74], [-0.02, 4.63, 26.7], [-6.52, 6.1, 26.66], [-0.01, 0.14, 28.82], [-6.56, 1.48, 28.74], [-8.57, 3.2, 28.91], [-6.04, 0.76, 40.98], [-4.59, 1.8, 40.47], [-6.04, 5.02, 40.44], [-6.04, 3.01, 40.06], [-4.59, 1.45, 38.67], [-6.04, 2.58, 38.2], [-4.59, 5.65, 38.17], [-4.59, 3.71, 37.69], [-6.04, 2.11, 36.37], [-4.59, 3.24, 35.87], [-6.04, 0.16, 35.87], [-6.04, 4.37, 35.36], [-4.59, 2.74, 34.05], [-6.04, 3.89, 33.53], [-4.59, 0.78, 33.58], [-4.6, 5.01, 33.03], [-6.07, 3.37, 31.7], [-4.58, 4.44, 31.14], [-6.03, 1.38, 31.31], [-5.95, 5.62, 30.51], [-0.24, 0.76, 40.98], [-7.49, 1.8, 40.47], [-0.24, 5.02, 40.44], [-0.24, 3.01, 40.06], [-7.49, 1.45, 38.67], [-0.24, 2.58, 38.2], [-7.49, 5.65, 38.17], [-7.49, 3.71, 37.69], [-0.24, 2.11, 36.37], [-7.49, 3.24, 35.87], [-0.24, 0.16, 35.87], [-0.24, 4.38, 35.37], [-7.49, 2.76, 34.05], [-0.23, 3.91, 33.55], [-7.48, 0.8, 33.58], [-7.47, 5.03, 33.03], [-0.24, 3.42, 31.76], [-7.51, 4.48, 31.1], [-0.24, 1.43, 31.33], [-0.26, 5.67, 30.69], [-3.14, 0.76, 40.98], [-1.69, 1.8, 40.47], [-3.14, 5.02, 40.44], [-3.14, 3.01, 40.06], [-1.69, 1.45, 38.67], [-3.14, 2.58, 38.2], [-1.69, 5.65, 38.17], [-1.69, 3.71, 37.69], [-3.14, 2.11, 36.37], [-1.69, 3.24, 35.87], [-3.14, 0.16, 35.87], [-3.14, 4.37, 35.36], [-1.68, 2.76, 34.05], [-3.14, 3.88, 33.54], [-1.7, 0.8, 33.58], [-1.7, 5.03, 33.02], [-3.12, 3.36, 31.74], [-1.69, 4.47, 31.17], [-3.14, 1.38, 31.32], [-3.16, 5.61, 30.62]], "largest_force_eV_per_A": 0.048}, "notes_on_the_results": {"known_limit": "Against measurements of liquid metals on crystals with a gap, this method's works of separation did worse than predicting no change. They are those of ideal, clean faces, and can be many times the measured ones, above all on diamond, SiC and nitrides. Our DFT code often warns that a k-mesh, which is shifted off Γ, lacks the crystal's symmetry. For 107 bulk crystals with that warning, the HSE06 gaps were within 0.1 eV of VASP's. Its effect on the slabs is untested. ", "warnings": ["Alone, the slab of NbRuSb has states deep in its gap, as a face that isn't fully reconstructed does. Its bare levels, the dipole and the work may therefore be far from a real surface's."]}, "run_times": ["structure search with the learned potential PET-MAD and D3 (126 atoms): 233 s on 16 vCPUs (AMD EPYC).", "r²SCAN+rVV10 potentials and edges of a bulk crystal in our DFT code (3 atoms): 7 s on 16 vCPUs (Intel Xeon).", "HSE06 band edges of a bulk crystal in our DFT code (3 atoms): 9 s on 16 vCPUs (AMD EPYC).", "r²SCAN+rVV10 relaxation of a slab in our DFT code, 3 runs (60 to 126 atoms): 96 to 917 s each on 16 vCPUs (AMD EPYC, Intel Xeon).", "r²SCAN+rVV10 single point of a slab in our DFT code, 3 runs (60 to 126 atoms): 105 to 340 s each on 16 vCPUs (AMD EPYC, Intel Xeon)."]}